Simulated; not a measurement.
{"reaction": "CH3CH2OH + Si(OCH3)(OSiH3)3 → CH3OH + Si(OSiH3)3(OCH2CH3)", "site": "Si(OCH3)(OSiH3)3 stands for a methoxy group. The surface is silica.", "what": "Exchange. It breaks H–O and Si–O, and makes H–O and Si–O.", "about": "In area-selective deposition, unwanted growth often starts at a few sites or flaws of the surface that should stay bare. This is one first reaction at such a site, of a precursor, a fragment of one, an inhibitor, a co-reactant or a by-product. The second reactant is a small molecule that stands for one site of a surface, and its other groups only cap the bonds that would go on into the solid. It's free in the gas, so it lacks the solid's stiffness, crowding and neighbouring sites, and a cap that bends round and binds can set a value or a trend. Each molecule is taken as a monomer, though some dimerise, as many of Al's do. The entropies and rates are those of two free molecules, so they don't give a chance of sticking to a surface. The reaction was listed by rule, so the same pair may react faster in another way, and its molecules may never have been made. A complex may be held by a cap, and needn't be the lowest. Formulas show which atoms were joined at the start, and no multiple bonds.", "method": {"program": "PySCF 2.15.1, in Gaussian basis sets with density fitting. Elements beyond Kr have scalar-relativistic core potentials, and lighter ones no relativity.", "search": "The learned potential OrbMol-v2 searched each molecule's shapes, conformers and spins. It sought the path from random guesses with the bonds half made, and by drawing the free molecules together, and followed each saddle down on both sides. Isomers of one complex are taken to interconvert freely.", "structures": "The lowest few forms of each molecule and the lowest path's saddles were relaxed in ωB97X-D3(BJ), in def2-TZVP with def2-SVP on C and H. So were that path's intermediates, and the reactants' complex and the deepest one where the potential binds them by over 34 kJ/mol, in one whole spin. That functional also gave the harmonic vibrations (by finite differences), the dipoles, the Mayer bond orders and the Hirshfeld charges, whose free atoms are spherical, spin-restricted Hartree–Fock ones.", "energies": "Single points on those structures in def2-TZVPD, with no counterpoise correction. ωB97M-V is the main method, and each molecule has the spin that is lowest in it. Open shells are unrestricted, and so is a singlet saddle, pair's complex or molecule with a partly filled d shell, where ωB97X-D3(BJ) finds that lower. Those states were tested for stability only in that functional, from which the others start. The d⁰ molecules of Cr, Ru and Os were tested too, unless a doubt says otherwise, but are taken as open shells only where all four functionals prefer that by 8 kJ/mol or more, since exact exchange favours it. Other singlet molecules are restricted and untested. r²SCAN has no exact exchange, and usually puts barriers too low. Spin–orbit coupling is left out, but for the levels of free O, OH and halogen atoms, which are from separate first-order PBE0 runs in our DFT code.", "thermal_terms": "Ideal gases at 1 bar, of rigid rotors with unscaled harmonic vibrations, each in one conformer. The entropy of modes under about 100 cm⁻¹ is damped by Grimme's formula. All the methods share these terms.", "rates": "Transition-state theory from the free reactants over each saddle, with Eckart's tunnelling. That is in series with their meeting, as hard spheres 5 Å across, and with the products' parting, by detailed balance with such a meeting (or for a single product, with its falling apart at kT/h). They're forward rates, in the limit of high pressure, with any complex in a steady state. An error of 10 kJ/mol changes one eightfold at 300 °C. The shared entropies' error can be tenfold too, and isn't in the spread."}, "known_errors": ["Against measurements on small molecules, ωB97M-V missed three of our five marks. Its reaction enthalpies are off by 7 kJ/mol on average (8%) in 27 cases with no transition metal, which passed, and by 20 (24%) in 14 with one, which missed. Its 16 rates of abstraction are off threefold on average, which passed. Its 12 other rates are off twentyfold, and their changes between like cases by 106%, which missed. The worst are its only two of transition metals: Ti(NMe2)4 with NH3 is ten million times too slow, for no known reason, and Fe(CO)4 with H2, which changes spin, 20,000 times too fast. Its 20 activation energies are off by 7 kJ/mol (42%), which missed. In that order CCSD(T), which lacks that Ti case, is off by 6%, 16%, elevenfold, eightfold and 21%. Four more cases have no calculated rate. Nearly all the rates are of silanes and germanes, and none is of Mo, W, Ru, Rh or Ir, nor of an exchange between centres, a silylation, an addition to an oxo or a transfer of O.", "In 47 random cases with a rate, most of them small, a separate search from other random starts gave one over ten times higher in 1 (2%), by 300,000 times, and over ten times lower in 2.", "DFT refines only the potential's lowest saddle for a stage, unless that fails. ", "No site's model was checked against a measurement on a surface. So a small difference between two sites may be chance."], "molecules": {"CH3CH2OH": {"spin": "singlet", "reacting_bonds": ["H–O 0.96 Å, order 0.98"], "dipole_D": 1.66, "symmetry_number": 1}, "Si(OCH3)(OSiH3)3": {"spin": "singlet", "reacting_bonds": ["Si–O 1.62 Å, order 1.24"], "charges_e": ["Si +0.60"], "dipole_D": 1.13, "symmetry_number": 1}, "CH3OH": {"spin": "singlet", "reacting_bonds": ["H–O 0.96 Å, order 0.98"], "dipole_D": 1.78, "symmetry_number": 1}, "Si(OSiH3)3(OCH2CH3)": {"spin": "singlet", "reacting_bonds": ["Si–O 1.63 Å, order 1.22"], "charges_e": ["Si +0.60"], "dipole_D": 1.65, "symmetry_number": 1}}, "reaction_enthalpy_at_298_K_kJ_mol": {"ωB97M-V": -1.9, "PW6B95-D3(BJ)": -2.7, "PBE0-D3(BJ)": -2.1, "r²SCAN-D4": -1.3, "range": "1.4 kJ/mol, of values near zero", "signs": "too near zero to tell"}, "of_which_zero_point_kJ_mol": 0.6, "reaction_entropy_at_298_K_J_mol_K": -20.2, "ωB97M-V_reaction_free_energy_at_1_bar_kJ_mol": {"100 °C": 5.6, "200 °C": 7.6, "300 °C": 9.6, "400 °C": 11.7}, "paths": [{"whole_spin": "singlet", "tries": 224, "path": "The lowest found. A lower one may exist.", "stages": [{"saddle_between": "the reactants' complex and the products' complex, by descents on the potential, whose saddle is like this one", "imaginary_mode_cm-1": "843i", "enthalpy_over_the_free_reactants_at_298_K_kJ_mol": {"ωB97M-V": 65.5, "PW6B95-D3(BJ)": 65.5, "PBE0-D3(BJ)": 63.7, "r²SCAN-D4": 60.3, "range": "5.2 kJ/mol, 8% of their mean size", "signs": "agree"}, "of_which_zero_point_kJ_mol": 2.2, "entropy_at_298_K_J_mol_K": -231.4, "parting": ["H–O 1.12 Å, order 0.57", "Si–O 1.88 Å, order 0.75"], "forming": ["H–O 1.32 Å, order 0.33", "Si–O 1.79 Å, order 0.81"], "charge_on_the_first_reactants_atoms_e": 0.22, "structure_Å": "C 0.00 0.00 0.00; H 0.61 -0.10 -0.91; H 0.59 0.53 0.76; H -0.88 0.62 -0.24; C -0.41 -1.36 0.52; H 0.46 -2.00 0.72; H -1.00 -1.29 1.44; O -1.23 -2.08 -0.43; H -2.17 -1.73 -0.90; C -3.67 -2.60 -2.61; H -3.51 -2.97 -3.63; H -3.89 -3.46 -1.96; H -4.53 -1.91 -2.61; O -2.52 -1.90 -2.17; Si -0.78 -2.61 -2.08; O -1.30 -4.08 -2.58; Si -0.48 -5.51 -2.53; H -0.20 -5.93 -1.14; H -1.37 -6.52 -3.17; H 0.79 -5.44 -3.30; O -0.26 -1.50 -3.18; Si -1.11 -0.37 -4.03; H -2.22 -0.97 -4.82; H -0.14 0.24 -4.97; H -1.64 0.70 -3.14; O 0.75 -3.08 -1.55; Si 2.22 -2.74 -2.18; H 3.21 -3.60 -1.48; H 2.29 -3.02 -3.64; H 2.60 -1.32 -1.94"}], "lowest_complexes_found": [{"what": "the products' complex", "enthalpy_over_the_free_reactants_at_298_K_kJ_mol": {"ωB97M-V": -34.7, "PW6B95-D3(BJ)": -34.2, "PBE0-D3(BJ)": -30.5, "r²SCAN-D4": -32.0, "range": "4.2 kJ/mol, 13% of their mean size", "signs": "agree"}, "entropy_at_298_K_J_mol_K": -190.8, "parting": ["H–O 2.03 Å, order 0.03", "Si–O 2.97 Å, order 0.05"], "forming": ["H–O 0.97 Å, order 0.94", "Si–O 1.64 Å, order 1.14"], "charge_on_the_first_reactants_atoms_e": 0.07}, {"what": "the reactants' complex", "enthalpy_over_the_free_reactants_at_298_K_kJ_mol": {"ωB97M-V": -32.7, "PW6B95-D3(BJ)": -32.8, "PBE0-D3(BJ)": -28.8, "r²SCAN-D4": -30.6, "range": "4.0 kJ/mol, 13% of their mean size", "signs": "agree"}, "entropy_at_298_K_J_mol_K": -189.7, "parting": ["H–O 0.97 Å, order 0.94", "Si–O 1.64 Å, order 1.15"], "forming": ["H–O 2.03 Å, order 0.04", "Si–O 3.07 Å, order 0.04"], "charge_on_the_first_reactants_atoms_e": 0.08}]}], "rates": {"°C": [100, 200, 300, 400], "log10_rate_constant_cm3_per_molecule_and_s": {"ωB97M-V": [-27.3, -25.2, -23.7, -22.6], "PW6B95-D3(BJ)": [-27.3, -25.1, -23.7, -22.6], "PBE0-D3(BJ)": [-27.1, -25.0, -23.5, -22.4], "r²SCAN-D4": [-26.6, -24.6, -23.2, -22.2], "range": [0.7, 0.6, 0.5, 0.4]}, "ωB97M-V_log10_chance_per_collision": [-17.9, -15.8, -14.3, -13.2], "ωB97M-V_limited_at_300_°C_by": "a saddle", "ωB97M-V_tunnelling_factor_at_the_highest_saddle": [1.6, 1.3, 1.2, 1.2]}, "run_times": ["search over shapes, conformers and spins, with the learned potential OrbMol-v2, 4 runs (6 to 24 atoms): 12 to 124 s each on 4 vCPUs (AMD EPYC, Intel Xeon).", "ωB97X-D3(BJ) relaxations and vibrations, and single points in four functionals, in PySCF, 2 runs (6 to 9 atoms): 31 to 112 s each on 4 vCPUs (AMD EPYC, Intel Xeon).", "ωB97X-D3(BJ) relaxations and vibrations, and single points in four functionals, in PySCF, 2 runs (21 to 24 atoms): 1,387 to 2,217 s each on 16 vCPUs (AMD EPYC).", "search for a reaction's path, with the learned potential OrbMol-v2, 2 runs (30 atoms): 1,211 to 1,484 s each on 16 vCPUs (AMD EPYC).", "ωB97X-D3(BJ) saddle search and vibrations, and single points in four functionals, in PySCF (30 atoms): 2,330 s on 32 vCPUs (AMD EPYC).", "ωB97X-D3(BJ) relaxation of a complex, its vibrations, and single points in four functionals, in PySCF, 2 runs (30 atoms): 2,149 to 2,698 s each on 32 vCPUs (AMD EPYC)."]}